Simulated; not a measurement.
{"formula": "MgFe3Rh4", "space_group": "R-3m", "property": "magnetic ground state among collinear orders", "method": {"name": "r²SCAN", "program": "dft", "known_error": "On metals of V to Ni other than oxides and halides in our tests, it told rightly whether a magnet has a net moment or is an antiferromagnet in 82 of 96, made strong magnets' net moments 14% too large on average, and gave moments to 13 of 22 that have no magnetic order. Its competing phases and elements may have used any of our builds. Put on one zero, their energies agreed within 0.13 meV per atom in nine of ten, but about one magnetic run in fifty ended in another state."}, "notes": ["The moments are spins alone, and a site's is that within a sphere whose radius is about 0.4 of its atom's shortest bond.", "A label such as Fe1 counts that element's sites, in the structure's order.", "Moments that are too large can reverse the polarisation's sign, as they do in iron.", "In our tests r²SCAN made most magnetic metals' net moments too large, a few by over half. A weak moment can be several times too large, and even a large one may not be real."], "caution": "Some of these results are doubtful; see the notes after them.", "structure": {"cell": {"a": 4.26, "c": 20.897}, "sites": [["Mg", "3a", 0, 0, 0], ["Fe", "3b", 0, 0, 0.5], ["Fe", "6c", 0, 0, 0.2513], ["Rh", "6c", 0, 0, 0.1281], ["Rh", "6c", 0, 0, 0.3781]], "relaxed_in": "r²SCAN", "starting_structure": "a guess, made by putting other elements into another crystal's structure, and relaxing or resizing it with learned potentials"}, "values": {"magnetic_order": "ferromagnetic", "kind_of_order_is_decided_in_this_method": true, "net_moment_μB_per_formula_unit": 13.68, "magnetisation_T": 1.46, "site_moments_μB": {"Mg": -0.05, "Fe1": 3.48, "Fe2": 3.47, "Rh1": 0.99, "Rh2": 0.89}, "spin_polarisation_at_fermi_level_percent": -46, "list_of_orders": [{"order": "parallel spins", "energy_meV_per_magnetic_atom": 0}, {"order": "spins opposed in 1/6 of the Fe1–Fe2 pairs at 3.03 Å and 1/3 of the Fe2–Fe2 pairs at 4.22 Å", "energy_meV_per_magnetic_atom": 138}, {"order": "spins opposed in none of the Fe1–Fe2 pairs at 3.03 Å and all of the Fe2–Fe2 pairs at 4.22 Å", "energy_meV_per_magnetic_atom": 140}, {"order": "spins opposed in all of the Fe1–Fe2 pairs at 3.03 Å and none of the Fe2–Fe2 pairs at 4.22 Å", "energy_meV_per_magnetic_atom": 149}]}, "ground_state": {"method": "r²SCAN", "program": "dft", "energy_above_hull_meV_per_atom": 0}, "notes_on_the_results": {"notes": ["By their coarse meshes of k-points, the list's energies can be several meV off.", "The polarisation is averaged over about 0.1 eV, and is negative since it favours the minority spin.", "This is the lowest state found from 13 collinear starts. The list's distances and energies, per Fe, are from rougher runs with fewer k-points, on the structure relaxed from parallel spins. With the two compared states relaxed and with the full k-points, the best other state (spins opposed in all of the Fe1–Fe2 pairs at 3.03 Å and none of Fe2–Fe2 at 4.22 Å) lies 138 meV per Fe higher. The list leaves out further states, from +166 up.", "The ground state leaves out spin–orbit coupling, which is strong on Rh, and can change or remove the moments, and with them the order and any gap."]}}